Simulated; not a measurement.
{"series": "The size of Co on a site of In in crystals with a gap, at the charge -1", "what_changes": "the host", "about": "These values are gathered from the members' own records, and the series may have further members that aren't given here. A pair of members is compared in the methods that have both. The methods disagree on it if two put it in opposite orders, each by more than any stated margin, and it's otherwise too close to tell if one is within that margin. Signs are counted likewise. A percentage is null where the mean size is within the margin. Agreement between methods doesn't show that they're right.", "quantities": [{"quantity": "the relaxation volume with the Fermi level tied to the valence band's edge, in Å³", "methods_and_checks": ["Plane-wave PAW DFT, from supercells' stresses, with each method on its own lattice. Against measurements, and as a share of their mean size, HSE06 missed the volumes of 12 dopants in Si, Ge, GaAs and diamond by 20% on average, the pressure shifts of 16 levels in Si, Ge, GaAs and InP by 19%, and the traceless dipoles of 6 defects in Si and diamond by 26%, with every clear sign right. Most of those levels' shifts are largely the band's own. No other host was checked, and so no oxide or nitride."], "members": [{"member": "bixbyite In2O3", "HSE06": -3.3, "DD-r²SCAN": -3.2, "r²SCAN": -4.1}, {"member": "zinc-blende InP", "HSE06": -13.9, "DD-r²SCAN": -15.2, "r²SCAN": -17.9}], "agreement": {"margin": 0.7, "all methods": {"on_each_member's_sign": {"agree": 2, "disagree": 0}, "on_each_pair's_order": {"agree": 1, "disagree": 0}}, "DD-r²SCAN against HSE06": {"on_each_member's_sign": {"agree": 2, "disagree": 0}, "on_each_pair's_order": {"agree": 1, "disagree": 0}, "mean_difference": -0.6, "mean_absolute_difference_as_percent_of_the_mean_size": 8.1, "mean_absolute_difference_in_changes_between_members_as_percent_of_their_mean_size": 13.2}, "r²SCAN against HSE06": {"on_each_member's_sign": {"agree": 2, "disagree": 0}, "on_each_pair's_order": {"agree": 1, "disagree": 0}, "mean_difference": -2.4, "mean_absolute_difference_as_percent_of_the_mean_size": 27.9, "mean_absolute_difference_in_changes_between_members_as_percent_of_their_mean_size": 30.2}}}]}